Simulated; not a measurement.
{"material": "Fm-3m NaI(110) on Pnma Ca₂Sn(100)", "family": "junctions of semiconductors and insulators", "design": {"substrate": "Ca2Sn", "film": "NaI", "fit": 1}, "method": "One abrupt interface between two stoichiometric slabs in vacuum, at 0 K, with the film strained to the substrate. Indices are on the axes of each space group's standard setting. Each crystal was relaxed beforehand in r²SCAN+rVV10 in VASP. The learned potential PET-MAD ranked its faces and endings, and with D3 chose the arrangement, and but for magnetic metals and some other magnets set the film's thinning and inner displacements and each slab's far face, which DFT holds as they are. r²SCAN+rVV10 in our DFT code (PAW, 480 eV, dipole correction) relaxed up to 6 Å on each side of the interface, and the same atoms of each slab alone, for up to three pairs of endings. The values are those of the pair with the highest work of separation less the cost of its two cuts, which is the potential's less what the bare slabs gain in DFT. Band edges are those of the unstrained bulk crystals in HSE06, plus any spin–orbit shift from r²SCAN in VASP, lined up by the atoms' potentials in each slab's middle, and followed to the interface along any field there.", "check_against_measurements": {"summary": "The valence offsets were compared with published measurements on 103 pairs, whatever face was measured, and the conduction offsets on 40, many of them derived from measured gaps. They were 0.91 and 0.93 eV off (root mean square). Half of the valence offsets were within 0.38 eV, but 19 missed by over 1 eV, and the worst by 3.9 eV. Sorted afterwards, those with a face that is said to be made neutral by a partly filled plane, or with a warning of a field, did no better than predicting no change, and those with a gap of over 6 eV were about 1.2 eV off. The work and the dipole are unchecked. About a fifth of the library was added after this comparison: most of its magnets, ordered alloys and semimetals, every crystal of over 24 atoms, and those with Pr, Nd or a noble gas.", "properties": {"valence offset": {"bar": "missed, with a mean error in a change of 0.92 eV, against a bar of 0.35 and 1.76 for predicting no change", "least_change_taken_as_resolved": "0.95 eV"}, "conduction offset": {"bar": "missed, with a mean error in a change of 0.70 eV, against a bar of 0.35 and 1.42 for predicting no change", "least_change_taken_as_resolved": "0.95 eV"}}}, "known_limit": "Our DFT code often warns that a k-mesh, which is shifted off Γ, lacks the crystal's symmetry. For 107 bulk crystals with that warning, the HSE06 gaps were within 0.1 eV of VASP's. Its effect on the slabs is untested.", "warnings": ["Nothing tests how far the two crystals would react in time, or whether this interface could be grown. Other faces, endings or oxygen contents can give very different values."], "caution": "Some of these results are doubtful; see the notes after them.", "substrate": {"formula": "Ca2Sn", "space_group": "Pnma", "lattice_lengths_A": [7.907, 5.04, 9.531], "face": "(100)", "cells_in_the_ending": 1, "outer_planes_before_relaxing": "Ca, Ca at 1.1 Å, Sn₂ at 1.8 Å, Ca at 2.5 Å", "on_the_relaxed_bare_face": "each element's outermost atom lies at a depth of 0.0 Å for Ca and 1.1 Å for Sn", "hse06_gap_eV": 0.38, "r2scan_rvv10_gap_without_spin_orbit_coupling_eV": 0.31, "spin_orbit_coupling_included": true, "bare_ionisation_energy_eV": 2.44, "bare_electron_affinity_eV": 2.06}, "film": {"formula": "NaI", "space_group": "Fm-3m", "lattice_lengths_A": [6.381, 6.381, 6.381], "face": "(110)", "cells_in_the_ending": 1, "outer_planes_before_relaxing": "NaI, NaI at 2.3 Å", "on_the_relaxed_bare_face": "each element's outermost atom lies at a depth of 0.0 Å for I and 0.3 Å for Na", "note": "The lattice lengths are the unstrained crystal's, and the bare levels the strained film's.", "hse06_gap_eV": 4.47, "r2scan_rvv10_gap_without_spin_orbit_coupling_eV": 4.49, "spin_orbit_coupling_included": true, "bare_ionisation_energy_eV": 6.15, "bare_electron_affinity_eV": 1.68}, "fit": "5 cells of NaI(110) on 3 of Ca₂Sn(100), with [1-11] along [011], in 144.1 Å² and 188 atoms; the film is strained by +2.7% and −2.5% in the plane and +0.4% along its normal", "values": {"valence_offset_eV": -3.27, "conduction_offset_eV": 0.82, "work_of_separation_J_per_m2": 0.54, "shortest_distance_across_A": 3.08, "interface_dipole_eV": 0.44, "alignment": "straddling (type I), with the lower conduction edge in Ca₂Sn and the higher valence edge in Ca₂Sn"}, "standard_errors": {}, "definitions": {"valence_offset_eV": "The film's valence edge less the substrate's.", "conduction_offset_eV": "The film's conduction edge less the substrate's.", "work_of_separation_J_per_m2": "The energy to part the interface into two relaxed slabs, with the film still strained.", "shortest_distance_across_A": "The shortest distance between an atom of the substrate and one of the film.", "interface_dipole_eV": "How far joining raises the film's levels against the substrate's, from where a common vacuum level puts them."}, "search": ["the learned potential PET-MAD, with D3's dispersion, relaxed 32 placings, and has a work of separation of 0.67 J/m² for this one", "Ca₂Sn ends, before relaxing and in one cell of its face, in Ca, Ca at 1.1 Å, Sn₂ at 1.8 Å, Ca at 2.5 Å", "NaI ends, before relaxing and in one cell of its face, in NaI, NaI at 2.3 Å"], "other_endings": [], "bonding": "shortest distance across 3.08 Å (I–Ca, the film's atom first); contacts within 1.17 times their covalent radii and 0.7 Å of both atoms' shortest: I–Ca 5.6 per nm² at 3.08–3.42 Å, Na–Sn 4.9 per nm² at 3.16–3.54 Å, Na–Ca 4.9 per nm² at 3.55–3.82 Å", "structure": {"cell_A": [[5.04, 9.531, 0.0], [-10.081, 9.531, 0.0], [0.0, 0.0, 53.76]], "symbols": "Ca Ca Sn Sn Ca Ca Ca Ca Sn Sn Ca Ca Ca Ca Sn Sn Ca Ca Ca Ca Sn Sn Ca Ca Ca Ca Sn Sn Ca Ca Ca Ca Sn Sn Ca Ca Ca Ca Sn Sn Ca Ca Ca Ca Sn Sn Ca Ca Ca Ca Sn Sn Ca Ca Ca Ca Sn Sn Ca Ca Ca Ca Sn Sn Ca Ca Ca Ca Sn Sn Ca Ca Ca Ca Sn Sn Ca Ca Ca Ca Sn Sn Ca Ca Ca Ca Sn Sn Ca Ca Ca Ca Sn Sn Ca Ca Ca Ca Sn Sn Ca Ca Ca Ca Sn Sn Ca Ca Na I Na I Na I Na I Na I Na I Na I Na I Na I Na I Na I Na I Na I Na I Na I Na I Na I Na I Na I Na I Na I Na I Na I Na I Na I Na I Na I Na I Na I Na I Na I Na I Na I Na I Na I Na I Na I Na I Na I Na I", "substrate_atoms": 108, "positions_from_the_learned_potential_A": [[-3.78, 17.32, 6.65], [-3.78, 13.53, 7.13], [-1.26, 15.48, 7.78], [-3.78, 10.64, 8.2], [-6.3, 9.01, 8.89], [-1.25, 12.56, 9.77], [-3.78, 16.07, 10.24], [-3.78, 10.22, 11.33], [-6.3, 8.49, 12.04], [-3.78, 13.26, 12.04], [-1.26, 14.97, 12.78], [-1.26, 11.28, 13.84], [-3.78, 17.31, 14.2], [-3.78, 13.62, 15.26], [-1.26, 15.34, 15.99], [-3.78, 10.57, 16.0], [-6.3, 8.85, 16.73], [-1.26, 12.55, 17.79], [-3.78, 16.05, 18.15], [-3.78, 10.21, 19.21], [-6.3, 8.49, 19.94], [-3.78, 13.26, 19.95], [-1.26, 14.97, 20.68], [-1.26, 11.28, 21.75], [-3.78, 17.31, 22.1], [-3.78, 13.62, 23.17], [-1.26, 15.34, 23.9], [-3.78, 10.57, 23.9], [-6.3, 8.86, 24.55], [-1.29, 12.57, 25.72], [-3.78, 16.14, 26.06], [-3.75, 10.05, 27.23], [-6.41, 8.62, 27.64], [-3.77, 13.18, 28.0], [-1.36, 15.21, 28.58], [-1.19, 11.4, 29.35], [1.26, 7.79, 6.65], [1.26, 4.0, 7.13], [-6.3, 15.48, 7.78], [-8.82, 10.64, 8.2], [3.78, 9.01, 8.89], [-6.3, 12.56, 9.77], [1.26, 6.54, 10.24], [-8.82, 10.22, 11.33], [3.78, 8.49, 12.04], [1.26, 3.72, 12.04], [-6.3, 14.97, 12.78], [-6.3, 11.28, 13.84], [1.26, 7.78, 14.2], [1.26, 4.09, 15.26], [-6.3, 15.34, 15.99], [-8.82, 10.57, 16.0], [3.78, 8.85, 16.73], [-6.3, 12.55, 17.79], [1.26, 6.52, 18.15], [-8.82, 10.21, 19.21], [3.78, 8.49, 19.94], [1.26, 3.72, 19.95], [-6.3, 14.97, 20.68], [-6.3, 11.28, 21.75], [1.26, 7.78, 22.1], [1.26, 4.09, 23.17], [-6.3, 15.34, 23.9], [-8.82, 10.57, 23.9], [3.78, 8.86, 24.58], [-6.25, 12.42, 25.72], [1.3, 6.57, 26.09], [-8.88, 10.2, 26.97], [3.77, 8.56, 27.77], [1.32, 3.64, 27.74], [-6.3, 15.01, 28.48], [-6.42, 11.3, 29.52], [-3.78, 7.79, 6.65], [-3.78, 4.0, 7.13], [-1.26, 5.95, 7.78], [1.26, 10.64, 8.2], [-1.26, 9.01, 8.89], [-1.25, 3.03, 9.77], [-3.78, 6.54, 10.24], [1.26, 10.22, 11.33], [-1.26, 8.49, 12.04], [-3.78, 3.72, 12.04], [-1.26, 5.44, 12.78], [-1.26, 1.75, 13.84], [-3.78, 7.78, 14.2], [-3.78, 4.09, 15.26], [-1.26, 5.81, 15.99], [1.26, 10.57, 16.0], [-1.26, 8.85, 16.73], [-1.26, 3.01, 17.79], [-3.78, 6.52, 18.15], [1.26, 10.21, 19.21], [-1.26, 8.49, 19.94], [-3.78, 3.72, 19.95], [-1.26, 5.44, 20.68], [-1.26, 1.75, 21.75], [-3.78, 7.78, 22.1], [-3.78, 4.09, 23.17], [-1.26, 5.81, 23.9], [1.26, 10.57, 23.9], [-1.25, 8.84, 24.69], [-1.26, 2.99, 25.68], [-3.82, 6.55, 26.11], [1.3, 10.22, 27.06], [-1.11, 8.45, 27.87], [-3.86, 3.78, 27.89], [-1.19, 5.41, 28.42], [-1.16, 1.89, 29.63], [-1.99, 3.05, 46.86], [4.56, 9.72, 47.11], [-8.54, 10.68, 44.91], [0.02, 4.01, 44.79], [-1.99, 3.05, 42.56], [4.56, 9.73, 42.56], [-8.55, 10.68, 40.3], [0.02, 4.01, 40.3], [-1.99, 3.05, 38.03], [4.56, 9.73, 38.03], [-8.54, 10.7, 35.8], [0.07, 3.93, 35.74], [-1.95, 2.96, 33.69], [-0.16, 0.46, 32.39], [-4.02, 17.7, 29.98], [-0.63, 4.55, 31.35], [-5.02, 8.77, 46.86], [-3.5, 5.91, 47.11], [-1.49, 6.87, 44.91], [-3.0, 9.73, 44.79], [-5.02, 8.77, 42.56], [-3.51, 5.91, 42.56], [-1.49, 6.87, 40.3], [-3.0, 9.73, 40.3], [-5.02, 8.77, 38.03], [-3.51, 5.91, 38.03], [-1.44, 6.88, 35.88], [-3.07, 9.69, 35.79], [-5.11, 8.83, 33.54], [-3.46, 6.03, 33.7], [-1.74, 7.56, 31.41], [-3.31, 10.13, 31.28], [2.04, 4.96, 46.86], [-6.53, 11.63, 47.11], [-4.51, 12.59, 44.91], [-6.03, 15.44, 44.79], [2.04, 4.96, 42.56], [-6.53, 11.63, 42.56], [-4.52, 12.58, 40.3], [-6.03, 15.44, 40.3], [2.04, 4.96, 38.03], [-6.53, 11.63, 38.03], [-4.51, 12.58, 35.88], [-6.04, 15.45, 35.69], [1.94, 4.9, 33.51], [-6.57, 11.72, 32.77], [-4.01, 13.35, 31.27], [-6.13, 15.64, 31.48], [-0.98, 10.68, 46.86], [0.53, 7.82, 47.11], [2.55, 8.77, 44.91], [1.03, 11.63, 44.79], [-0.99, 10.68, 42.56], [0.53, 7.82, 42.56], [2.54, 8.77, 40.3], [1.03, 11.63, 40.3], [-0.99, 10.68, 38.03], [0.53, 7.82, 38.03], [2.5, 8.7, 35.87], [1.09, 11.57, 35.8], [-1.04, 10.63, 33.76], [0.54, 7.81, 33.48], [1.64, 8.14, 30.25], [1.09, 11.18, 31.5], [-4.01, 16.4, 46.86], [-2.5, 13.53, 47.11], [-0.48, 14.49, 44.91], [-7.03, 7.82, 44.79], [-4.01, 16.4, 42.56], [-2.5, 13.54, 42.56], [-0.48, 14.49, 40.3], [-7.04, 7.82, 40.3], [-4.01, 16.4, 38.03], [-2.5, 13.54, 38.03], [-0.46, 14.52, 35.89], [-7.09, 7.94, 35.73], [-3.89, 16.31, 33.61], [-2.4, 13.41, 33.77], [-4.06, 4.7, 31.06], [-6.62, 6.91, 31.42]], "relaxed_positions_A": [[-3.78, 17.32, 6.65], [-3.78, 13.53, 7.13], [-1.26, 15.48, 7.78], [-3.78, 10.64, 8.2], [-6.3, 9.01, 8.89], [-1.25, 12.56, 9.77], [-3.78, 16.07, 10.24], [-3.78, 10.22, 11.33], [-6.3, 8.49, 12.04], [-3.78, 13.26, 12.04], [-1.26, 14.97, 12.78], [-1.26, 11.28, 13.84], [-3.78, 17.31, 14.2], [-3.78, 13.62, 15.26], [-1.26, 15.34, 15.99], [-3.78, 10.57, 16.0], [-6.3, 8.85, 16.73], [-1.26, 12.55, 17.79], [-3.78, 16.05, 18.15], [-3.78, 10.21, 19.21], [-6.3, 8.49, 19.94], [-3.78, 13.26, 19.95], [-1.26, 14.97, 20.68], [-1.26, 11.28, 21.75], [-3.78, 17.31, 22.1], [-3.78, 13.62, 23.17], [-1.26, 15.34, 23.9], [-3.78, 10.57, 23.9], [-6.3, 8.86, 24.56], [-1.3, 12.58, 25.71], [-3.76, 16.12, 26.04], [-3.74, 10.08, 27.22], [-6.38, 8.64, 27.67], [-3.74, 13.21, 28.03], [-1.31, 15.23, 28.6], [-1.17, 11.43, 29.38], [1.26, 7.79, 6.65], [1.26, 4.0, 7.13], [-6.3, 15.48, 7.78], [-8.82, 10.64, 8.2], [3.78, 9.01, 8.89], [-6.3, 12.56, 9.77], [1.26, 6.54, 10.24], [-8.82, 10.22, 11.33], [3.78, 8.49, 12.04], [1.26, 3.72, 12.04], [-6.3, 14.97, 12.78], [-6.3, 11.28, 13.84], [1.26, 7.78, 14.2], [1.26, 4.09, 15.26], [-6.3, 15.34, 15.99], [-8.82, 10.57, 16.0], [3.78, 8.85, 16.73], [-6.3, 12.55, 17.79], [1.26, 6.52, 18.15], [-8.82, 10.21, 19.21], [3.78, 8.49, 19.94], [1.26, 3.72, 19.95], [-6.3, 14.97, 20.68], [-6.3, 11.28, 21.75], [1.26, 7.78, 22.1], [1.26, 4.09, 23.17], [-6.3, 15.34, 23.9], [-8.82, 10.57, 23.9], [3.78, 8.86, 24.59], [-6.25, 12.44, 25.7], [1.3, 6.54, 26.06], [-8.85, 10.23, 27.0], [3.79, 8.61, 27.8], [1.34, 3.67, 27.79], [-6.29, 15.04, 28.49], [-6.38, 11.36, 29.52], [-3.78, 7.79, 6.65], [-3.78, 4.0, 7.13], [-1.26, 5.95, 7.78], [1.26, 10.64, 8.2], [-1.26, 9.01, 8.89], [-1.25, 3.03, 9.77], [-3.78, 6.54, 10.24], [1.26, 10.22, 11.33], [-1.26, 8.49, 12.04], [-3.78, 3.72, 12.04], [-1.26, 5.44, 12.78], [-1.26, 1.75, 13.84], [-3.78, 7.78, 14.2], [-3.78, 4.09, 15.26], [-1.26, 5.81, 15.99], [1.26, 10.57, 16.0], [-1.26, 8.85, 16.73], [-1.26, 3.01, 17.79], [-3.78, 6.52, 18.15], [1.26, 10.21, 19.21], [-1.26, 8.49, 19.94], [-3.78, 3.72, 19.95], [-1.26, 5.44, 20.68], [-1.26, 1.75, 21.75], [-3.78, 7.78, 22.1], [-3.78, 4.09, 23.17], [-1.26, 5.81, 23.9], [1.26, 10.57, 23.9], [-1.25, 8.84, 24.69], [-1.24, 2.98, 25.65], [-3.82, 6.54, 26.08], [1.29, 10.21, 27.03], [-1.12, 8.46, 27.9], [-3.83, 3.77, 27.9], [-1.17, 5.44, 28.39], [-1.26, 1.97, 29.48], [-2.01, 3.05, 46.96], [4.54, 9.72, 47.21], [-8.56, 10.67, 45.01], [0.0, 4.0, 44.88], [-2.02, 3.05, 42.66], [4.54, 9.72, 42.66], [-8.57, 10.67, 40.39], [0.0, 4.0, 40.39], [-2.02, 3.05, 38.13], [4.54, 9.72, 38.13], [-8.58, 10.68, 35.68], [0.05, 3.98, 35.86], [-1.98, 2.94, 33.79], [-0.36, 0.25, 33.28], [-3.95, 17.68, 29.87], [-0.65, 4.46, 31.38], [-5.04, 8.77, 46.96], [-3.52, 5.9, 47.21], [-1.51, 6.86, 45.01], [-3.02, 9.72, 44.88], [-5.04, 8.77, 42.66], [-3.53, 5.91, 42.66], [-1.51, 6.86, 40.39], [-3.02, 9.72, 40.39], [-5.04, 8.77, 38.13], [-3.53, 5.91, 38.13], [-1.45, 6.87, 35.9], [-3.1, 9.69, 35.88], [-5.15, 8.8, 33.55], [-3.5, 6.02, 33.73], [-1.76, 7.6, 31.28], [-3.31, 10.19, 31.36], [2.02, 4.95, 46.96], [-6.55, 11.62, 47.21], [-4.53, 12.58, 45.01], [-6.05, 15.44, 44.88], [2.02, 4.95, 42.66], [-6.55, 11.63, 42.66], [-4.54, 12.58, 40.39], [-6.05, 15.44, 40.39], [2.02, 4.95, 38.13], [-6.55, 11.63, 38.13], [-4.61, 12.54, 35.84], [-6.08, 15.41, 35.82], [1.89, 4.91, 33.52], [-6.66, 11.68, 32.91], [-3.9, 13.5, 31.25], [-6.16, 15.64, 31.51], [-1.01, 10.67, 46.96], [0.51, 7.81, 47.21], [2.53, 8.77, 45.01], [1.01, 11.63, 44.88], [-1.01, 10.67, 42.66], [0.5, 7.81, 42.66], [2.52, 8.77, 40.39], [1.01, 11.63, 40.39], [-1.01, 10.67, 38.13], [0.5, 7.81, 38.13], [2.62, 8.78, 35.68], [1.03, 11.59, 35.91], [-1.07, 10.63, 33.78], [0.45, 7.78, 33.53], [1.59, 8.11, 30.11], [1.14, 11.13, 31.55], [-4.03, 16.39, 46.96], [-2.52, 13.53, 47.21], [-0.5, 14.48, 45.01], [-7.05, 7.81, 44.88], [-4.03, 16.39, 42.66], [-2.52, 13.53, 42.66], [-0.5, 14.48, 40.39], [-7.06, 7.81, 40.39], [-4.03, 16.39, 38.13], [-2.52, 13.53, 38.13], [-0.48, 14.54, 35.92], [-7.07, 7.9, 35.86], [-3.99, 16.41, 33.71], [-2.46, 13.42, 33.88], [-3.98, 4.65, 31.06], [-6.71, 6.88, 31.48]], "largest_force_eV_per_A": 0.077}, "notes_on_the_results": {"warnings": ["The joined cell has rearranged, moving an atom of Na in NaI by 2.9 Å, and another search could end elsewhere."]}, "run_times": ["structure search with the learned potential PET-MAD and D3 (188 atoms): 182 s on 16 vCPUs (AMD EPYC).", "r²SCAN+rVV10 potentials and edges of a bulk crystal in our DFT code, 2 runs (2 to 12 atoms): 7 s each on 16 vCPUs (AMD EPYC, Intel Xeon).", "HSE06 band edges of a bulk crystal in our DFT code, 2 runs (2 to 12 atoms): 5 to 13 s each on 16 vCPUs (AMD EPYC).", "r²SCAN+rVV10 relaxation of a slab in our DFT code, 3 runs (80 to 188 atoms): 62 to 2,141 s each on 16 vCPUs (AMD EPYC, Intel Xeon).", "r²SCAN+rVV10 single point of a slab in our DFT code, 3 runs (80 to 188 atoms): 20 to 631 s each on 16 vCPUs (AMD EPYC, Intel Xeon)."]}